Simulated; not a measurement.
{"series": "Pairs of Cl on a site of O with a defect on a site of O in monoclinic ZrO2, at the charge +1", "what_changes": "the partner", "about": "These values are gathered from the members' own records, and the series may have further members that aren't given here. A pair of members is compared in the methods that have both. The methods disagree on it if two put it in opposite orders, each by more than any stated margin, and it's otherwise too close to tell if one is within that margin. Signs are counted likewise. A percentage is null where the mean size is within the margin. Agreement between methods doesn't show that they're right.", "quantities": [{"quantity": "the relaxation volume with the Fermi level tied to the conduction band's edge, in Å³", "methods_and_checks": ["Plane-wave PAW DFT, from supercells' stresses, with each method on its own lattice. Against measurements, and as a share of their mean size, HSE06 missed the volumes of 12 dopants in Si, Ge, GaAs and diamond by 20% on average, the pressure shifts of 16 levels in Si, Ge, GaAs and InP by 19%, and the traceless dipoles of 6 defects in Si and diamond by 26%, with every clear sign right. Most of those levels' shifts are largely the band's own. No other host was checked, and so no oxide or nitride."], "members": [{"member": "F on a site of O", "HSE06": 5.3, "DD-r²SCAN": 3.7, "r²SCAN": 3.8}, {"member": "a vacancy of O", "HSE06": 8.8, "DD-r²SCAN": 12.4, "r²SCAN": 12.5}], "agreement": {"margin": 0.7, "all methods": {"on_each_member's_sign": {"agree": 2, "disagree": 0}, "on_each_pair's_order": {"agree": 1, "disagree": 0}}, "DD-r²SCAN against HSE06": {"on_each_member's_sign": {"agree": 2, "disagree": 0}, "on_each_pair's_order": {"agree": 1, "disagree": 0}, "mean_difference": 1.0, "mean_absolute_difference_as_percent_of_the_mean_size": 36.9, "mean_absolute_difference_in_changes_between_members_as_percent_of_their_mean_size": 148.6}, "r²SCAN against HSE06": {"on_each_member's_sign": {"agree": 2, "disagree": 0}, "on_each_pair's_order": {"agree": 1, "disagree": 0}, "mean_difference": 1.1, "mean_absolute_difference_as_percent_of_the_mean_size": 36.9, "mean_absolute_difference_in_changes_between_members_as_percent_of_their_mean_size": 148.6}}}]}